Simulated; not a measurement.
{"formula": "Y10Au3As8O10", "space_group": "I4", "property": "orbital make-up of the electronic states", "method": {"name": "r²SCAN, with Löwdin's projections of the states", "program": "our DFT code", "known_error": "In our tests on 61 crystals, our DFT code and VASP agreed within 0.05 eV on a centre and 1 point on a share nine times in ten, but another choice of orbitals often changes a share by 10 to 60% of itself, and typically moves a centre by 0.1 eV, or by 0.3 for an early metal's d and 0.7 for a metal's p."}, "notes": ["Our DFT code projects the states on free atoms' orbitals, made orthogonal by Löwdin's method, and our own script averages over energy, so counts and shares are approximate.", "A shell's centre is the mean energy of the middle 80% of its filled states, over all its element's atoms, and its marks are the means around their 10% and 90% points. Its count includes its share of the bonds, so a formally empty shell has one too.", "What a shell has below the lowest energy that is counted, as in the 2s bands of N, O and F, is left out, so its count can be short.", "Energies are from the Fermi level, and states are counted down to −12 eV, or −17 for As 4s. A shell may have gaps between its marks, so its centre is a mean and needn't be a level. Weight in a distant band can pull a mark far out, and the centre too.", "Densities of states are of both spins, and are converged to about 5%, except beside narrow peaks and in dips. Those at the Fermi level are averaged over about 0.1 eV, so beside a steep edge they take in its tail.", "The rest of the states lies in shells that aren't named, such as most elements' outer s, or in no orbital, as between the atoms. Most metals' empty p shells aren't projected on, so their neighbours' counts and shares take in part of that weight.", "The d shell of Y is wide enough to take in part of the neighbours' states, so its weight in the filled states and at the Fermi level can be too high.", "These states are calculated without spin–orbit coupling, which would split Au 5d."], "values": {"filled_shells": {"Y 4d": {"electrons_per_atom": 1.3, "centre_eV": -5.0, "lower_mark_eV": -6.6, "upper_mark_eV": -1.9}, "Au 5d": {"electrons_per_atom": 9.5, "centre_eV": -5.75, "lower_mark_eV": -6.8, "upper_mark_eV": -4.0}, "As 4s": {"electrons_per_atom": 1.7, "centre_eV": -11.29, "lower_mark_eV": -13.4, "upper_mark_eV": -5.2}, "As 4p": {"electrons_per_atom": 3.6, "centre_eV": -3.48, "lower_mark_eV": -6.7, "upper_mark_eV": -1.2}, "O 2p": {"electrons_per_atom": 4.9, "centre_eV": -5.09, "lower_mark_eV": -6.1, "upper_mark_eV": -3.9}}, "states_at_the_fermi_level_per_eV_per_atom": 0.052, "mean_states_per_eV_per_atom_in_ranges_from_the_fermi_level": {"−1.5 to 0 eV": 0.17, "−0.3 to 0 eV": 0.057, "0 to 0.3 eV": 0.064, "0 to 1.5 eV": 0.18}, "shares_at_the_fermi_level_percent": {"As 4p": 56, "Au 5d": 14, "Y 4d": 10, "As 4s": 10, "O 2p": 1, "the rest": 8}, "states_at_the_fermi_level_per_eV_per_atom_of_its_element": {"Y 4d": 0.017, "Au 5d": 0.073, "As 4s": 0.02, "As 4p": 0.11, "O 2p": 0.002}}, "structure": {"cell": {"a": 8.975, "c": 14.048}, "sites": [["Y", "2a", 0, 0, 0], ["Y", "2a", 0, 0, 0.3327], ["Y", "8c", 0.0996, 0.2953, 0.4886], ["Y", "8c", 0.0997, 0.2946, 0.844], ["Au", "2a", 0, 0, 0.6914], ["Au", "4b", 0, 0.5, 0.1672], ["As", "8c", 0.0927, 0.7733, 0.1668], ["As", "8c", 0.128, 0.7522, 0.6645], ["O", "4b", 0, 0.5, 0.4162], ["O", "8c", 0.1004, 0.8019, 0.9202], ["O", "8c", 0.1005, 0.8024, 0.4129]], "relaxed_in": "r²SCAN", "starting_structure": "a guess, made by putting other elements into another crystal's structure, and relaxing or resizing it with learned potentials"}, "ground_state": {"method": "r²SCAN", "program": "our DFT code", "energy_above_hull_meV_per_atom": 1, "magnetic_order": "none"}, "notes_on_the_results": {"notes": ["Within 1.5 eV of the Fermi level the density of states, per eV and atom and averaged over about 0.1 eV, is highest (0.41) at −1.30 eV. It stays above half of that from −1.73 to −1.02 eV, which reaches beyond those 1.5 eV. Within 1.5 eV of the Fermi level it is lowest (0.052) at the Fermi level."]}, "run_times": {"this_property": ["Our DFT code, r²SCAN single point with density of states (31 atoms, 5×5×5 k-mesh, 10×10×10 k-mesh for the density of states): 6.9 min on 16 vCPUs (Intel Xeon)."]}}